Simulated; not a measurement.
{"material": "I4/mmm WSi₂(001) on Pn-3m SiC₂N₄(110)", "family": "metals on semiconductors and insulators", "design": {"substrate": "SiC2N4", "film": "WSi2", "fit": 1}, "method": "Our DFT code. r²SCAN+rVV10 with PAW at 480 eV and a dipole correction, on two stoichiometric slabs that meet at one interface, in vacuum. A metal's slab is about 12 Å thick, and another's about 18 to 22 Å, or less in the densest crystals. The learned potential PET-MAD, with D3, thins the strained film, relaxes each slab's far face, and searches the placings of a few stored endings. It moves a magnetic metal, and some other magnets, only as a whole, and those thin as a usual metal does. For up to three pairs of endings, DFT then relaxes up to 6 Å on each side of the interface, with the rest of the film rigid, and the same atoms of each slab alone. The values are those of the pair with the highest work of separation less the cost of its two cuts, which is the potential's less what the bare slabs gain in DFT. Band edges are the unstrained bulk crystals' in HSE06, plus spin–orbit shifts from r²SCAN in VASP where an element is as heavy as Cu (in a magnet, only with Se, Br, Te or I). They are lined up by the atoms' potentials in each slab's middle, and followed to the interface along any field there. Where a metal's carriers enter r²SCAN's own bands, they are read just behind the relaxed atoms. The crystals were relaxed once beforehand in VASP's r²SCAN+rVV10, and PET-MAD ranked their faces.", "check_against_measurements": {"summary": "The barriers were compared with published measurements on 249 pairs, whatever face was measured and with a pair's two barriers related by its measured gap, and were 0.45 eV off for electrons and 0.53 for holes (root mean square), with the largest misses on wide gaps. Their differences between two substrates under one metal beat predicting none, though for electrons only narrowly without the gaps of over 5 eV, but those between two metals on one substrate didn't: they were 0.44 eV off against 0.38, though 70% of those measured at 0.2 eV or more had the right sign. The works were compared with those of 62 pairs, mostly from liquid drops on ceramics or glass and then raised by 28% (the median by which the solid metals' calculated surface energies exceed their liquids' measured surface tensions), and were 0.76 J/m² too high on average, most of all on nitrides, SiC and diamond, and their differences were worse than predicting none (1.04 against 0.54 J/m²). The dipole is unchecked. Where two metals' barriers were calculated to differ by 0.65 eV or more, the measured difference was typically a third of that, so a ranking of metals is the calculation's, and may not hold in real contacts. The 25 electron barriers that were calculated at 0.6 eV or less, with 1.5 eV or more for holes, were 0.5 eV too low on average. About a fifth of the library was added after this comparison: most of its magnets, ordered alloys and semimetals, every crystal of over 24 atoms, and those with Pr, Nd or a noble gas. Eleven electron barriers with those metals, seven of them Cr's, were then 0.77 eV off, or 0.43 without Cr on BN, which was 2.2 eV too low. Three more were stopped unfinished.", "properties": {"electron barrier": {"bar": "missed, with an error in a change of substrate of 0.63 eV, against a bar of 0.40 and 1.31 for predicting no change", "least_change_taken_as_resolved": "0.65 eV"}, "hole barrier": {"bar": "missed, with an error in a change of substrate of 0.80 eV, against a bar of 0.40 and 1.71 for predicting no change", "least_change_taken_as_resolved": "0.8 eV"}}, "failed": {"a barrier's change between two metals on one substrate": "an error of 0.44 eV, against a bar of 0.40 and 0.38 for predicting no change", "work of separation": "an error in a change of 1.04 J/m², against a bar of 0.45 and 0.54 for predicting no change"}}, "known_limit": "Against measurements of liquid metals on crystals with a gap, this method's works of separation did worse than predicting no change. They are those of ideal, clean faces, and can be many times the measured ones, above all on diamond, SiC and nitrides.", "no_result": "In the learned potential PET-MAD the two crystals' atoms mix at once, so the search found no abrupt interface.", "run_times": ["a step, with no result: 293 s on 16 vCPUs (AMD EPYC).", "HSE06 band edges of a bulk crystal in our DFT code (14 atoms): 7 s on 16 vCPUs (AMD EPYC).", "r²SCAN+rVV10 potentials and edges of a bulk crystal in our DFT code (14 atoms): 5 s on 16 vCPUs (AMD EPYC)."]}